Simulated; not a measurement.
{"series": "Adsorption of OHx on α-cristobalite SiO₂(101) with 4.9 NH₂ per nm²", "what_changes": "the number of H", "about": "These values are gathered from the members' own records, and the series may have further members that aren't given here. A pair of members is compared in the methods that have both. The methods disagree on it if two put it in opposite orders, each by more than any stated margin, and it's otherwise too close to tell if one is within that margin. Signs are counted likewise. A percentage is null where the mean size is within the margin. Agreement between methods doesn't show that they're right.", "quantities": [{"quantity": "adsorption energy, in eV", "methods_and_checks": ["Plane-wave PAW DFT, with one adsorbate in a periodic slab's cell. A learned potential proposed the poses, r²SCAN+rVV10 relaxed the best, and the other functionals took its lowest structure, which they relaxed again on metals and left as it was elsewhere, so another form may be lower in them. Each value is for the lowest structure found in which the adsorbate stays whole, counted from the clean slab and the free adsorbate, and is negative for binding. A member that reacted in every start, or in effect in its lowest structure, is missing. Reactions weren't searched for and no barrier was calculated, so a member with no remark on a lower product may be only metastable too. Members can also differ in their cell, as each one's coverage shows, and unlike surfaces in their slab's thickness and in how fully they're ended."], "members": [{"member": "O", "note": "0.6 per nm²; O bonded to the surface's N at 1.40 Å, hydrogen-bonded; counted from a metastable form of the clean slab; the search also met a lower product of a reaction, at -3.17 eV in r²SCAN+rVV10; its class is unchecked against measurements", "r²SCAN+rVV10": -2.05, "rev-vdW-DF2": -2.4, "RPBE-D3": -2.06, "HSE06-D3": -1.94, "ωB97M-V": -1.95}, {"member": "OH", "note": "0.6 per nm²; O bonded to the surface's Si at 1.69 Å; counted from a metastable form of the clean slab; the search also met a lower product of a reaction, at -1.33 eV in r²SCAN+rVV10; its class is unchecked against measurements", "r²SCAN+rVV10": -0.68, "rev-vdW-DF2": -0.72, "RPBE-D3": -0.45, "HSE06-D3": -0.43, "ωB97M-V": -0.38}, {"member": "H2O", "note": "0.6 per nm²; hydrogen-bonded; counted from a metastable form of the clean slab; its class is unchecked against measurements", "r²SCAN+rVV10": -0.57, "rev-vdW-DF2": -0.5, "RPBE-D3": -0.51, "HSE06-D3": -0.53, "ωB97M-V": -0.53}], "agreement": {"margin": 0.05, "all methods": {"on_each_member's_sign": {"agree": 3, "disagree": 0}, "on_each_pair's_order": {"agree": 2, "disagree": 1}}, "rev-vdW-DF2 against r²SCAN+rVV10": {"on_each_member's_sign": {"agree": 3, "disagree": 0}, "on_each_pair's_order": {"agree": 3, "disagree": 0}, "mean_difference": -0.107, "mean_absolute_difference_as_percent_of_the_mean_size": 13.9, "mean_absolute_difference_in_changes_between_members_as_percent_of_their_mean_size": 28.4}, "RPBE-D3 against r²SCAN+rVV10": {"on_each_member's_sign": {"agree": 3, "disagree": 0}, "on_each_pair's_order": {"agree": 2, "disagree": 1}, "mean_difference": 0.0933, "mean_absolute_difference_as_percent_of_the_mean_size": 9.1, "mean_absolute_difference_in_changes_between_members_as_percent_of_their_mean_size": 16.2}, "HSE06-D3 against r²SCAN+rVV10": {"on_each_member's_sign": {"agree": 3, "disagree": 0}, "on_each_pair's_order": {"agree": 2, "disagree": 1}, "mean_difference": 0.133, "mean_absolute_difference_as_percent_of_the_mean_size": 12.1, "mean_absolute_difference_in_changes_between_members_as_percent_of_their_mean_size": 14.2}, "ωB97M-V against r²SCAN+rVV10": {"on_each_member's_sign": {"agree": 3, "disagree": 0}, "on_each_pair's_order": {"agree": 2, "disagree": 1}, "mean_difference": 0.147, "mean_absolute_difference_as_percent_of_the_mean_size": 13.3, "mean_absolute_difference_in_changes_between_members_as_percent_of_their_mean_size": 17.6}}}]}